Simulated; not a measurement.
{"series": "Single impacts of Ar on bare TiN(100), along the normal, aimed at a point 0.1 Å from the highest Ti atom", "what_changes": "the impact's energy", "about": "These values are gathered from the members' own records, and the series may have further members that aren't given here. A pair of members is compared in the methods that have both. The methods disagree on it if two put it in opposite orders, each by more than any stated margin, and it's otherwise too close to tell if one is within that margin. Signs are counted likewise. A percentage is null where the mean size is within the margin. Agreement between methods doesn't show that they're right.", "quantities": [{"quantity": "the share of its energy that the projectile takes away, in %", "methods_and_checks": ["Each value is from one trajectory of a neutral atom into a slab at rest, by Born–Oppenheimer dynamics in VASP in the functional that is named. It hasn't been checked against measurements. The periodic cells are small, which can change what leaves and the damage. Such cells were tested against much larger ones with Ar, on a learned potential. Where either cell lost an atom off its top, both lost as many in about 70%. The counts of broken bonds differed by 28% of their mean. Bonds are judged by distance."], "members": [{"member": "15 eV", "note": "In r²SCAN: The Ar is reflected, and keeps 2.61 eV (17.4% of its energy). Nothing else leaves within 214 fs. No bond is left broken or new.", "r²SCAN": 17.4}, {"member": "25 eV", "note": "In r²SCAN: The Ar is reflected, and keeps 3.14 eV (12.6% of its energy). Nothing else leaves within 239 fs. No bond is left broken or new.", "r²SCAN": 12.6}, {"member": "35 eV", "note": "In r²SCAN: The Ar is reflected, and keeps 3.54 eV (10.1% of its energy). Nothing else leaves within 471 fs. No bond is left broken or new.", "r²SCAN": 10.1}, {"member": "50 eV", "note": "In r²SCAN: The Ar is reflected, and keeps 4.04 eV (8.1% of its energy). Nothing else leaves within 370 fs. Once relaxed, atoms of the slab that have moved by over 1 Å: 1 Ti (it began 0.2 Å beneath the host's top). The furthest move is 3.60 Å. Bonds between its remaining atoms that are broken: 5 Ti–N. New ones: 3 Ti–N (1.92 to 1.98 Å).", "r²SCAN": 8.1}, {"member": "75 eV", "note": "In r²SCAN: The Ar is reflected, and keeps 4.83 eV (6.4% of its energy). Nothing else leaves within 512 fs. The impact reaches the slab's back, so the slab wasn't relaxed. Its own record lists a doubt.", "r²SCAN": 6.4}]}, {"quantity": "the projectile's greatest depth beneath the host's highest atom, in Å", "methods_and_checks": ["Each value is from one trajectory of a neutral atom into a slab at rest, by Born–Oppenheimer dynamics in VASP in the functional that is named. It hasn't been checked against measurements."], "members": [{"member": "15 eV", "r²SCAN": -1.29}, {"member": "25 eV", "r²SCAN": -1.13}, {"member": "35 eV", "r²SCAN": -1.02}, {"member": "50 eV", "r²SCAN": -0.91}, {"member": "75 eV", "note": "Its own record lists a doubt.", "r²SCAN": -0.77}]}, {"quantity": "the greatest kinetic energy of any of the slab's atoms, in eV", "methods_and_checks": ["Each value is from one trajectory of a neutral atom into a slab at rest, by Born–Oppenheimer dynamics in VASP in the functional that is named. It hasn't been checked against measurements."], "members": [{"member": "15 eV", "r²SCAN": 7.3}, {"member": "25 eV", "r²SCAN": 13.92}, {"member": "35 eV", "r²SCAN": 20.93}, {"member": "50 eV", "r²SCAN": 31.9}, {"member": "75 eV", "note": "Its own record lists a doubt.", "r²SCAN": 50.85}]}, {"quantity": "the potential energy at the step with the greatest force on the projectile, in eV", "methods_and_checks": ["Single points in VASP on structures from one r²SCAN trajectory for each member, counted from the slab at rest and the projectile far away. All the methods share those structures, and what an impact leaves is partly chance, so their agreement doesn't make a jump between members a trend. No such energy has been checked against a measurement."], "members": [{"member": "15 eV", "r²SCAN": 9.86, "r²SCAN+rVV10": 9.66, "PBEsol": 9.21, "RPBE": 10.43}, {"member": "25 eV", "r²SCAN": 15.79, "r²SCAN+rVV10": 15.59, "PBEsol": 14.93, "RPBE": 16.33}, {"member": "35 eV", "r²SCAN": 21.49, "r²SCAN+rVV10": 21.29, "PBEsol": 20.5, "RPBE": 21.99}, {"member": "50 eV", "r²SCAN": 30.38, "r²SCAN+rVV10": 30.18, "PBEsol": 29.17, "RPBE": 30.84}, {"member": "75 eV", "note": "Its own record lists a doubt.", "r²SCAN": 44.57, "r²SCAN+rVV10": 44.37, "PBEsol": 43.06, "RPBE": 44.97}], "agreement": {"margin": 0.2, "all methods": {"on_each_member's_sign": {"agree": 5, "disagree": 0}, "on_each_pair's_order": {"agree": 10, "disagree": 0}}, "r²SCAN+rVV10 against r²SCAN": {"on_each_member's_sign": {"agree": 5, "disagree": 0}, "on_each_pair's_order": {"agree": 10, "disagree": 0}, "mean_difference": -0.2, "mean_absolute_difference_as_percent_of_the_mean_size": 0.8, "mean_absolute_difference_in_changes_between_members_as_percent_of_their_mean_size": 0.0}, "PBEsol against r²SCAN": {"on_each_member's_sign": {"agree": 5, "disagree": 0}, "on_each_pair's_order": {"agree": 10, "disagree": 0}, "mean_difference": -1.04, "mean_absolute_difference_as_percent_of_the_mean_size": 4.3, "mean_absolute_difference_in_changes_between_members_as_percent_of_their_mean_size": 2.5}, "RPBE against r²SCAN": {"on_each_member's_sign": {"agree": 5, "disagree": 0}, "on_each_pair's_order": {"agree": 10, "disagree": 0}, "mean_difference": 0.494, "mean_absolute_difference_as_percent_of_the_mean_size": 2.0, "mean_absolute_difference_in_changes_between_members_as_percent_of_their_mean_size": 0.5}}}]}